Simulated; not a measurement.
{"property": "how strain changes a point defect's energies", "host": "germanium", "formula": "Ge", "defect": "B on a site of Ge paired with S on a site of Ge", "symbol": "B_Ge–S_Ge", "method": "Plane-wave PAW DFT, in a supercell of 256 sites with one k-point away from Γ, Gaussian smearing of 0.01 eV and no symmetry, at 0 K and without vibrations, dispersion or spin–orbit coupling. Each charge starts from its own lowest site, structure and spin, which a search of many sites, rebonded shapes and random moves had found in r²SCAN and HSE06, without strain and with an older build. HSE06 relaxed the atoms to 0.005 eV/Å without strain, and to 0.01 at each strain of the series. DD-r²SCAN and r²SCAN each moved the atoms again, without strain. Each method has its own lattice and elastic constants, and its cutoff's middle is 390 eV in HSE06, 450 eV in DD-r²SCAN and 450 eV in r²SCAN. DD-r²SCAN is a dielectric-dependent global hybrid on r²SCAN, whose 5.8% of exact exchange is the inverse of r²SCAN's optical permittivity. Each relaxed cell was searched for lower electronic states, with an open shell's net spin held. A strained one starts from the unstrained structure and magnetic order, so another form may come lower under strain. Dipoles come from the stress less the perfect supercell's, averaged over the defect's own symmetry. Charged formation energies have Kumagai and Oba's correction, with r²SCAN's static permittivity and its slope in the strain. Their dipoles take the band edge's own slope, in place of the program's estimated offset.", "known_error": "Against measurements, and as a share of their mean size, HSE06 missed the volumes of 12 dopants in Si, Ge, GaAs and diamond by 20% on average, the pressure shifts of 16 levels in Si, Ge, GaAs and InP by 19%, and the traceless dipoles of 6 defects in Si and diamond by 26%, with every clear sign right. Most of those levels' shifts are largely the band's own. No other host was checked, and so no oxide or nitride.", "definitions": "Strain and stress are positive in tension. The conventional cell's a lies along x and its b in the plane of x and y, and tensors are listed as xx, yy, zz, yz, xz and xy. The elastic dipole is minus the formation energy's slope in the strain, with the atoms' chemical potentials fixed. The relaxation volume is that energy's slope in the pressure, where 1 Å³ is 6.24 meV/GPa. It's the crystal's change of volume at a fixed number of sites. An atom's listed neighbours are only its nearest, and may leave out bonds that are over about a tenth longer. A charged defect's values depend on where its electrons go, and have the Fermi level tied to the valence band's top unless they name the conduction band. Where a strain splits either edge, dipoles and slopes take its mean, while the series takes the highest valence state and the lowest conduction one. Germanium's gap and conduction edge are taken at L, as in the real crystal, though a method can put Γ lower. Under biaxial strain the crystal is a film on the named plane with a free face, and under uniaxial stress a bar along the named direction with free sides, both by linear elasticity. Slopes are for the printed orientation under each equivalent plane or direction. The series takes at each sign the one that lowers the energy most, as if the defect could turn. Each charge is oriented and turned by itself, so the difference of two charges' printed slopes needn't be a level's.", "notes": ["In this host relaxation volumes, and the slopes that follow from them, depend on the supercell's size. In r²SCAN a larger supercell changed 9 of 13 tested states' relaxation volumes in this host by 12 to 36%."], "host_crystal": {"space_group": "Fd-3m", "a_b_c_Å": {"HSE06": [5.686, 5.686, 5.686], "DD-r²SCAN": [5.667, 5.667, 5.667], "r²SCAN": [5.676, 5.676, 5.676]}, "volume_per_atom_Å3": {"HSE06": 22.98, "DD-r²SCAN": 22.75, "r²SCAN": 22.86}, "bulk_modulus_GPa": {"HSE06": 72, "DD-r²SCAN": 74, "r²SCAN": 72}, "elastic_constants_in_HSE06_GPa": {"C11": 128, "C12": 44, "C44": 68}, "band_gap_eV": {"HSE06": 0.74, "DD-r²SCAN": 0.67, "r²SCAN": 0.43}, "gap_under_pressure_meV_per_GPa": {"HSE06": 50.6, "DD-r²SCAN": 48.3, "r²SCAN": 46.5}, "dipole_to_add_per_unit_charge_for_the_conduction_band_in_HSE06_eV": [3.7, 3.7, 3.7, 0.0, 0.0, 0.0]}, "states": [{"charge": 1, "net_spin_μB": 0, "structure_in_HSE06": {"point_group_within_0.04_Å": "3m", "in_words": "One B has 3 Ge at 2.10 Å, and lies 0.55 Å from a site of Ge, which in the perfect crystal has 4 neighbours at a mean 2.46 Å. One S has 3 Ge at 2.43 Å, and lies on a site of Ge, which in the perfect crystal has 4 neighbours at a mean 2.46 Å.", "nearest_atoms_Å": ["B -0.91 0.91 -0.91", "S 0.91 -0.91 0.91", "Ge -1.91 1.91 0.64", "Ge -1.91 -0.64 -1.91", "Ge 0.64 1.91 -1.91", "Ge 2.29 -2.29 -0.54", "Ge -0.54 -2.29 2.29", "Ge 2.29 0.54 2.29"]}, "Bader_charges_and_volumes_in_HSE06": "B -0.31 e and 15.3 Å³; S -0.83 e and 28.0 Å³", "elastic_dipole_eV": {"HSE06": [-6.3, -6.3, -6.3, -3.9, 3.9, -3.9], "DD-r²SCAN": [-6.1, -6.1, -6.1, -3.8, 3.8, -3.8], "r²SCAN": [-5.9, -5.9, -5.9, -3.7, 3.7, -3.7]}, "relaxation_volume_Å3": {"HSE06": -14.0, "DD-r²SCAN": -13.2, "r²SCAN": -13.2}, "relaxation_volume_with_the_Fermi_level_at_the_conduction_band_Å3": {"HSE06": -5.9, "DD-r²SCAN": -5.5, "r²SCAN": -5.8}, "slopes_of_the_formation_energy": {"meV_per_%_of_biaxial_strain": {"(0 0 1), (0 1 0), (1 0 0)": {"HSE06": 82, "DD-r²SCAN": 79, "r²SCAN": 77}}, "meV_per_%_of_strain_under_uniaxial_stress": {"[1 1 0], [1 0 -1], [0 1 1]": {"HSE06": 80, "DD-r²SCAN": 78, "r²SCAN": 76}, "[1 -1 0], [1 0 1], [0 1 -1]": {"HSE06": 1, "DD-r²SCAN": 0, "r²SCAN": 0}}}}, {"charge": 0, "net_spin_μB": 1, "structure_in_HSE06": {"point_group_within_0.04_Å": "m", "in_words": "One S has 1 B at 2.03 Å, and lies 0.46 Å from a site of Ge, which in the perfect crystal has 4 neighbours at a mean 2.46 Å. One B has 1 S at 2.03 Å and 3 Ge at 2.13 to 2.19 Å, and lies on a site of Ge, which in the perfect crystal has 4 neighbours at a mean 2.46 Å. The host's other largest moves are Ge by 0.34 Å and Ge by 0.34 Å. The largest moments, in μB, are 0.37 on Ge.", "nearest_atoms_Å": ["S -0.62 0.56 -0.56", "B 0.62 -0.56 0.56", "Ge -0.54 -1.83 1.83", "Ge 1.93 0.71 1.76", "Ge 1.93 -1.76 -0.71", "Ge 0.78 2.39 -2.39"]}, "Bader_charges_and_volumes_in_HSE06": "S -0.88 e and 25.8 Å³; B +0.03 e and 11.7 Å³", "elastic_dipole_eV": {"HSE06": [-10.4, -7.8, -7.8, -4.5, -2.5, 2.5], "DD-r²SCAN": [-10.0, -7.4, -7.4, -4.4, -2.4, 2.4], "r²SCAN": [-9.3, -7.2, -7.2, -3.5, -1.9, 1.9]}, "relaxation_volume_Å3": {"HSE06": -19.2, "DD-r²SCAN": -17.9, "r²SCAN": -17.6}, "slopes_of_the_formation_energy": {"meV_per_%_of_biaxial_strain": {"(0 0 1), (0 1 0)": {"HSE06": 128, "DD-r²SCAN": 122, "r²SCAN": 115}, "(1 0 0)": {"HSE06": 83, "DD-r²SCAN": 78, "r²SCAN": 79}}, "meV_per_%_of_strain_under_uniaxial_stress": {"[1 1 0], [1 0 -1]": {"HSE06": 37, "DD-r²SCAN": 36, "r²SCAN": 37}, "[1 -1 0], [1 0 1]": {"HSE06": 88, "DD-r²SCAN": 84, "r²SCAN": 75}, "[0 1 1]": {"HSE06": 86, "DD-r²SCAN": 83, "r²SCAN": 75}, "[0 1 -1]": {"HSE06": -5, "DD-r²SCAN": -7, "r²SCAN": 3}}}}], "levels": [{"transition": "(+1/0)", "above_the_valence_band_eV": {"HSE06": 0.41, "DD-r²SCAN": 0.33, "r²SCAN": 0.2}, "growth_of_its_distance_from_the_valence_band_meV_per_GPa": {"HSE06": -32, "DD-r²SCAN": -29, "r²SCAN": -27}, "growth_of_its_distance_from_the_conduction_band_meV_per_GPa": {"HSE06": 83, "DD-r²SCAN": 77, "r²SCAN": 74}}], "agreement_of_the_methods": "Each of the defect's volumes and slopes has 3 methods. Of the 12 that aren't close to zero, they agree on every sign, and their range is a median 8% of the largest size. They agree on the order of the charges' volumes.", "series_in_HSE06": {"hydrostatic_pressure": {"volume_change_%": [-1.5, 0.0, 1.5], "pressure_GPa": [1.13, 0.0, -1.04], "band_gap_eV": [0.796, 0.74, 0.686], "charge_+1": {"change_in_formation_energy_meV": [-99, 0, 91], "the_same_at_the_conduction_band_meV": [-44, 0, 36], "mean_distance_from_B_to_its_3_nearest_Ge_Å": [2.088, 2.097, 2.106], "mean_distance_from_S_to_its_3_nearest_Ge_Å": [2.422, 2.43, 2.438]}, "charge_0": {"change_in_formation_energy_meV": [-134, 0, 125], "mean_distance_from_S_to_its_1_nearest_B_Å": [2.02, 2.027, 2.036], "mean_distance_from_B_to_its_1_nearest_S_Å": [2.02, 2.027, 2.036]}, "(+1/0)_above_the_valence_band_eV": [0.379, 0.414, 0.448]}, "biaxial_strain_on_(0 0 1)_unless_another_is_named": {"strain_%": [-2.0, -1.0, 0.0, 1.0, 2.0], "stress_GPa": [-3.05, -1.47, 0.0, 1.36, 2.62], "volume_change_per_unit_strain": 1.3, "band_gap_eV": [0.715, 0.735, 0.74, 0.598, 0.45], "rise_of_the_valence_top_beyond_its_mean_slope_meV": [101, 48, 0, 91, 179], "what_spin–orbit_coupling_would_add_to_that_rise_meV": [1, 0, 0, -35, -54], "charge_+1": {"change_in_formation_energy_meV": [-95, -42, 0, 166, 315], "the_same_at_the_conduction_band_meV": [-120, -47, 0, 23, 24], "mean_distance_from_B_to_its_3_nearest_Ge_Å": [2.082, 2.089, 2.097, 2.104, 2.111], "mean_distance_from_S_to_its_3_nearest_Ge_Å": [2.415, 2.423, 2.43, 2.437, 2.444]}, "charge_0": {"plane": ["(0 0 1)", "(0 0 1)", null, "(1 0 0)", "(1 0 0)"], "change_in_formation_energy_meV": [-298, -138, 0, 75, 135], "mean_distance_from_S_to_its_1_nearest_B_Å": [2.002, 2.014, 2.027, 2.024, 2.021], "mean_distance_from_B_to_its_1_nearest_S_Å": [2.002, 2.014, 2.027, 2.024, 2.021]}, "(+1/0)_above_the_valence_band_eV": [0.211, 0.318, 0.414, 0.323, 0.235]}, "uniaxial_stress_along_[1 1 0]_unless_another_is_named": {"strain_%": [-1.0, 0.0, 1.0], "stress_GPa": [-1.42, 0.0, 1.35], "volume_change_per_unit_strain": 0.64, "band_gap_eV": [0.639, 0.74, 0.616], "rise_of_the_valence_top_beyond_its_mean_slope_meV": [68, 0, 44], "what_spin–orbit_coupling_would_add_to_that_rise_meV": [-27, 0, -12], "charge_+1": {"direction": ["[1 1 0]", null, "[1 -1 0]"], "change_in_formation_energy_meV": [-14, 0, 38], "the_same_at_the_conduction_band_meV": [-116, 0, -86], "mean_distance_from_B_to_its_3_nearest_Ge_Å": [2.09, 2.097, 2.097], "mean_distance_from_S_to_its_3_nearest_Ge_Å": [2.422, 2.43, 2.429]}, "charge_0": {"direction": ["[1 -1 0]", null, "[0 1 -1]"], "change_in_formation_energy_meV": [-92, 0, -11], "mean_distance_from_S_to_its_1_nearest_B_Å": [2.016, 2.027, 2.029], "mean_distance_from_B_to_its_1_nearest_S_Å": [2.016, 2.027, 2.029]}, "(+1/0)_above_the_valence_band_eV": [0.336, 0.414, 0.364]}}, "run_times": ["HSE06 relaxation and search for lower states of the perfect supercell, in the DFT code (256 atoms): 84 s on one H200.", "HSE06 relaxation and search for lower states, in the DFT code, 2 runs (256 atoms): 96 to 103 s each on one H100.", "HSE06 relaxations and searches for lower states under strain of the perfect supercell, in the DFT code, 6 runs (256 atoms): 146 to 285 s each on one H200.", "HSE06 relaxations and searches for lower states under strain, in the DFT code, 2 runs (256 atoms): 702 to 711 s each on one H100.", "DD-r²SCAN relaxation and search for lower states of the perfect supercell, in the DFT code (256 atoms): 108 s on one H200.", "DD-r²SCAN relaxation and search for lower states, in the DFT code, 2 runs (256 atoms): 119 to 122 s each on one H100.", "r²SCAN relaxation and search for lower states of the perfect supercell, in the DFT code (256 atoms): 252 s on 32 vCPUs (AMD EPYC).", "r²SCAN relaxation and search for lower states, in the DFT code, 2 runs (256 atoms): 595 to 1,333 s each on 32 vCPUs (AMD EPYC 9755)."]}